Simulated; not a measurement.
{"property": "local vibrational modes of a defect", "host": "cubic BN", "formula": "BN", "defect": "Be on a site of B paired with C on a site of B", "symbol": "Be_B–C_B", "charge": "0", "space_group_of_the_host": "F-43m", "series": ["Local modes of C on a site of B paired with another defect, in cubic BN", "Local modes of Be_B–C_B in cubic BN, by charge", "Local modes of Be_B–C_B(0) across hosts"], "method": "Every value is calculated by DFT, and not measured, in the plane-wave PAW program VASP 6.6.1, and is in the meta-GGA r²SCAN unless it's under another method's name. The cell has 96 sites, on the lattice of r²SCAN in our DFT code, with one mean-value k-point, a cutoff of 500 eV and the PAW files B_GW, Be, C_GW_new and N_GW_new. Each run began with a rough one in PBEsol. The form and spin that it starts from were the lowest at this charge in HSE06, in a search of many sites, shapes and spins in our DFT code, on an earlier build, in which this charge is stable for some Fermi levels. That leaves out states whose carrier spreads into the host's bands. Such a search misses a lower form in about 4% of cases. r²SCAN relaxed that start, and moved each light atom (C#2 and Be#1) by ±0.02 Å along three axes. The other force constants began as the perfect supercell's in r²SCAN, with guessed springs for new bonds. Those that a local mode needs were then calculated, by further moves along it, until at least 95% of it lay along calculated moves. That analysis is by our own code. To compare methods, the screened hybrid HSE06 and the GGAs PBEsol and RPBE were each set to relax the defect in that cell, and to move one light atom there along its stiffest axis. All keep that one lattice. Each method's own would change its values. There is no dispersion term, spin–orbit coupling, temperature or zero-point expansion of the lattice.", "lab_check": "For modes of heavier atoms, r²SCAN passed a check against 45 measured lines in semiconductors, with none in an oxide. It found no mode for one. Its harmonic values of the rest were 2.0% off on average and 9% at worst, and its changes between defects in one host were 8% off, with the right sign in 269 of the 270 that were over 3%. HSE06 was about 2% off, and PBEsol and RPBE 3 to 4% too low. Over both H and heavier atoms, 45 isotope shifts were 4.6% off. Most of the measured lines were read in abstracts, reviews and tables, and no mode in a gap of the host's bands was among them.", "known_error": "In 95 defects in oxides, nitrides and other crystals with wide gaps, a cell of about twice this size changed local modes by 0.5% on average and 2.6% at most, but for one that relaxed otherwise. A 2×2×2 k-mesh changed those of about 120 defects by 0.2% on average and 3% at most. Harder PAW files at 950 eV changed 115 defects' modes by 0.5% on average and 7% at most. Moving every atom changed three defects' by at most 0.2%. A mode near a band's edge can count as local in one cell and not in another, and one can be missed if it's weakly localised, above all in a gap, or if it lies mostly on a displaced neighbour. Under 1,000 cm⁻¹ HSE06's values, which come from its forces, are now and then rough. ", "definitions": "A local mode here lies outside the perfect crystal's phonon bands (over 1% above their top, or in a gap and 2.5% clear of them), and has at least 30% of its kinetic energy on the light atoms and their neighbours. The defect's other atoms may have modes of their own, which are given apart, and only where they were calculated and lie over 2% above the bands. The point group is that of the atoms within about 3 Å of the defect, to 0.05 Å. Modes that it makes degenerate are given as one, at their mean, since the cell's shape and its k-points can split them, and can lower the point group too. Wavenumbers are harmonic unless they're called anharmonic, and are for each element's commonest isotope. Whether a mode shows in infrared absorption or Raman scattering isn't calculated. A light atom's force constants and own wavenumbers are with every other atom held, along its three principal axes, and aren't lines of a spectrum. Its quartiles are those of the wavenumbers among which its kinetic energy along that axis is shared once all atoms move. Inside the host's bands these are rough, since they rest mostly on the perfect crystal's force constants, and are no sharp lines. A small v is a vacancy.", "structure_in_r²SCAN": {"shape": "One Be lies on a 4-fold site of B, with 4 N at 1.64 to 1.68 Å. One C lies on a 4-fold site of B, with 4 N at 1.46 to 1.52 Å. Those two atoms are 2.57 Å apart.", "point_group": "Cs", "atoms_Å": {"Be#1": "0.000 0.000 0.000", "C#2": "1.814 -1.817 -0.037", "N#3": "0.994 -0.993 -0.922", "N#4": "2.697 -2.702 -0.889", "N#5": "0.944 -2.687 0.850", "N#6": "2.685 -0.943 0.848", "N#7": "0.960 0.944 0.933", "N#8": "-0.933 0.939 -0.968", "N#9": "-0.944 -0.959 0.939"}, "largest_force_left_eV/Å": 0.003}, "electrons_in_r²SCAN": {"net_spin_μB": 0, "least_gap_within_one_spin_at_the_k_point_eV": 5.63, "energies_of_other_net_spins_above_it_unrelaxed_eV": {"2 μB": 5.6}}, "top_of_the_host's_phonon_bands_in_r²SCAN": "1312 cm⁻¹, from the force constants of a perfect cell of 216 sites. Those lack the long-range field of the longest longitudinal optical waves, which may lie higher, or in a gap. Without that field a gap among the optical bands can also close, and a mode in it then isn't listed.", "local_modes": "In r²SCAN none was found about C#2 and Be#1, whose motion is shared among the host's own modes, or only weakly localised.", "light_atoms_in_r²SCAN": [{"atom": "C#2", "neighbours_Å": {"N#3": 1.462, "N#4": 1.512, "N#5": 1.516, "N#6": 1.519}, "principal_axes": [{"axis": "-0.54 0.55 -0.63", "force_constant_eV/Å²": 43.2, "own_wavenumber_cm⁻¹": 990, "quartiles_cm⁻¹": [720, 1020, 1160]}, {"axis": "0.78 0.61 -0.14", "force_constant_eV/Å²": 38.8, "own_wavenumber_cm⁻¹": 938, "quartiles_cm⁻¹": [720, 930, 1100]}, {"axis": "-0.31 0.57 0.76", "force_constant_eV/Å²": 37.4, "own_wavenumber_cm⁻¹": 920, "quartiles_cm⁻¹": [700, 910, 1070]}]}, {"atom": "Be#1", "neighbours_Å": {"N#7": 1.638, "N#8": 1.64, "N#9": 1.641, "N#3": 1.681}, "principal_axes": [{"axis": "-0.54 0.35 -0.77", "force_constant_eV/Å²": 24.5, "own_wavenumber_cm⁻¹": 860, "quartiles_cm⁻¹": [670, 910, 990]}, {"axis": "0.64 0.76 -0.10", "force_constant_eV/Å²": 23.9, "own_wavenumber_cm⁻¹": 850, "quartiles_cm⁻¹": [650, 900, 980]}, {"axis": "-0.55 0.55 0.63", "force_constant_eV/Å²": 21.2, "own_wavenumber_cm⁻¹": 801, "quartiles_cm⁻¹": [650, 800, 910]}]}], "own_wavenumber_of_C#2_along_its_stiffest_axis": {"by_method_cm⁻¹": {"r²SCAN": 990, "HSE06": 1017, "PBEsol": 982, "RPBE": 980}, "methods'_range_as_%_of_their_mean": 3.7}, "bonds_by_method_Å": {"mean from C#2 to N#3, N#4, N#5 and N#6": {"r²SCAN": 1.502, "HSE06": 1.499, "PBEsol": 1.501, "RPBE": 1.504}, "mean from Be#1 to N#7, N#8, N#9 and N#3": {"r²SCAN": 1.65, "HSE06": 1.652, "PBEsol": 1.651, "RPBE": 1.649}}, "host_crystal": {"primitive_cell_Å": ["1.8049 -1.8049 0.0000", "-1.8049 0.0000 -1.8049", "1.8049 1.8049 0.0000"], "supercell_matrices": {"96 sites": [[2, -2, 0], [4, 3, 3], [-2, 1, 3]]}}, "run_times": ["r²SCAN relaxation, force constants and local modes, in VASP, in the small cell (96 atoms): 1,027 s on 16 vCPUs (Intel Xeon).", "HSE06 relaxation and displacements, in VASP, in the small cell (96 atoms): 550 s on 16 vCPUs (AMD EPYC).", "PBEsol relaxation and displacements, in VASP, in the small cell (96 atoms): 139 s on 16 vCPUs (AMD EPYC).", "RPBE relaxation and displacements, in VASP, in the small cell (96 atoms): 134 s on 16 vCPUs (AMD EPYC).", "r²SCAN single point at another spin, in VASP, in the small cell (96 atoms): 85 s on 16 vCPUs (AMD EPYC)."]}